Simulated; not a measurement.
{"formula": "Ba4InIr3O12", "space_group": "C2/m", "property": "magnetic ground state among collinear orders", "method": {"name": "r²SCAN", "program": "The DFT code, and the DFT code for spin–orbit coupling, in r²SCAN's locally collinear form", "known_error": "On oxides and halides that come out as metals without a U in our tests, it told rightly whether a magnet has a net moment or is an antiferromagnet in 25 of 44, and gave moments to 32 of 38 that have no magnetic order. Its competing phases and elements may have used one too. Put on one zero, their energies agreed within 0.13 meV per atom in nine of ten, but about one magnetic run in fifty ended in another state."}, "notes": ["The moments are spins alone, and a site's is that within a sphere whose radius is about 0.4 of its atom's shortest bond. That holds only a third to three quarters of a 4d or 5d ion's spin.", "A label such as Ir2 counts that element's sites, in the structure's order.", "The values with spin–orbit coupling rest on a further run, with no atom moved and the spins started along c. All the others leave it out.", "The ground state's two gaps alone don't show whether spin–orbit coupling has inverted the bands.", "Without a U, r²SCAN can turn an insulating oxide or halide with moments into a metal.", "The magnetic orders were compared without spin–orbit coupling, which is strong on Ir, and can change which is lowest.", "r²SCAN can give a metal moments that are too large, or that the real one lacks, and can choose the wrong order."], "caution": "Some of these results are doubtful; see the notes after them.", "structure": {"cell": {"a": 10.159, "b": 5.792, "c": 10.41, "beta": 111.26}, "sites": [["Ba", "4i", 0.1295, 0, 0.3806], ["Ba", "4i", 0.2833, 0, 0.8658], ["In", "2a", 0, 0, 0], ["Ir", "2d", 0, 0.5, 0.5], ["Ir", "4i", 0.4223, 0, 0.2395], ["O", "4i", 0.2251, 0, 0.1041], ["O", "4i", 0.3765, 0, 0.6153], ["O", "8j", 0.0212, 0.2584, 0.8623], ["O", "8j", 0.1231, 0.2695, 0.6369]], "relaxed_in": "r²SCAN", "starting_structure": "a guess, made by putting other elements into another crystal's structure, and relaxing or resizing it with learned potentials"}, "values": {"magnetic_order": "antiferromagnetic", "kind_of_order_is_decided_in_this_method": true, "net_moment_μB_per_formula_unit": 0.0, "site_moments_μB": {"Ir2": [0.47, -0.47], "O1": [0.06, -0.06], "O3": [0.11, -0.11], "O4": [0.07, -0.07]}, "with_spin_orbit": {"sizes_of_spin_moments_μB": {"Ir": {"from": 0.0, "to": 0.47}}}, "without_it_on_the_same_k_points": {"sizes_of_spin_moments_μB": {"Ir": {"from": 0.0, "to": 0.48}}}, "list_of_orders": [{"order": "the ground state's order (spins opposed in all of the Ir2–Ir2 pairs at 5.05 Å, none at 5.73 Å and none at 5.75 Å)", "energy_meV_per_magnetic_atom": -12.0}, {"order": "spins opposed in all of the Ir2–Ir2 pairs at 5.05 Å, all at 5.73 Å and all at 5.75 Å", "energy_meV_per_magnetic_atom": -11.5}, {"order": "spins opposed in all of the Ir2–Ir2 pairs at 5.05 Å, none at 5.73 Å and all at 5.75 Å", "energy_meV_per_magnetic_atom": -9.6}, {"order": "parallel spins (0.4 μB on Ir)", "energy_meV_per_magnetic_atom": 0}]}, "ground_state": {"method": "r²SCAN", "program": "The DFT code, and the DFT code for spin–orbit coupling, in r²SCAN's locally collinear form", "energy_above_hull_meV_per_atom": 0}, "notes_on_the_results": {"notes": ["By their coarse meshes of k-points, the list's energies can be several meV off.", "Spins are opposed in all of the Ir2–Ir2 pairs at 5.07 Å and in none at 5.73 Å. The spins form (001) layers 4.7 to 5.1 Å apart, two up and two down.", "This is the lowest state found from ten collinear starts. The list's distances and energies, per magnetic atom, are from rougher runs with fewer k-points, on the structure relaxed from parallel spins. With the two compared states relaxed and with the full k-points, this state lies 13.3 meV per magnetic atom below parallel spins. The list leaves out further states, from +0.6 up. The atoms that count as magnetic here are 2/3 of the Ir.", "The ground state's Fermi level lies about 0.4 eV below a gap of about 0.3 eV, with 4 holes between them for every 40 atoms.", "The run with the coupling has a gap of 0.16 eV, and the ground state has none without it, where one under 0.05 eV counts as none. The spins' common axis was held where it started, and another may be lower in energy.", "With spin–orbit coupling, Ir's spin density can point many ways within each atom, and r²SCAN has no unique form for that. The run with it takes the locally collinear form, which follows the spin's direction at each point. The gap and Ir's spin can depend strongly on that choice, and on the code. The projected form, which is the DFT code's default and takes only the spin along one axis, tends to give narrower gaps, and the multicollinear form wider ones. None is known to be the most accurate.", "The integral of the spin density's size, whatever its direction, is 2.47 μB per formula unit with the coupling and 2.50 without it."]}}